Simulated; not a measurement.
{"formula": "Sc5Au2Sb", "space_group": "I4/mcm", "property": "plasma frequency and Fermi velocity", "method": {"name": "r²SCAN", "program": "The DFT code and BoltzTraP2 26.3.1", "known_error": "In our tests on 28 metals, its plasma frequencies missed the measured ones by 13% in the median and were mostly too high, most of all in the magnets Fe and FeSn, at 1.7 and 2.6 times the measured."}, "notes": ["BoltzTraP2 interpolated the bands from 405 irreducible k-points. The sums over the Fermi surface are at 300 K, without spin–orbit coupling. The plasma frequency is Drude's, unscreened. All electrons are taken to have one mean free path λ, which isn't calculated. Correlations that make electrons heavier are left out."], "structure": {"cell": {"a": 7.605, "c": 12.089}, "sites": [["Sc", "4c", 0, 0, 0], ["Sc", "16l", 0.1557, 0.6557, 0.1425], ["Au", "8h", 0.3623, 0.8623, 0], ["Sb", "4a", 0, 0, 0.25]], "relaxed_in": "r²SCAN", "starting_structure": "a guess, made by putting other elements into a known structure and scaling its cell"}, "values": {"plasma_frequency_eV": 1.92, "rms_fermi_velocity_1e5_m_per_s": 1.84, "resistivity_times_mean_free_path_1e-16_ohm_m2": 27.7, "lowest_plasma_frequency_eV": 1.61, "highest_plasma_frequency_eV": 2.43, "resistivity_times_mean_free_path_along_best_axis_1e-16_ohm_m2": 19.7, "resistivity_times_mean_free_path_along_worst_axis_1e-16_ohm_m2": 34.8}, "ground_state": {"method": "r²SCAN", "program": "dft", "energy_above_hull_meV_per_atom": 30, "magnetic_order": "none"}, "notes_on_the_results": {"notes": ["The plasma frequency is 1.61 eV in the ab plane and 2.43 along c, with a root mean square of 1.92. On their own k-mesh, these sums have 0.91 states per eV and atom at the Fermi level.", "The resistivity times λ is 34.8 × 10⁻¹⁶ Ω m² in the ab plane and 19.7 along c, with a harmonic mean of 27.7."]}, "run_times": {"this_property": ["r²SCAN single point with band energies, 7 runs (16 atoms, 5×5×5 k-mesh): from 8 s (bands at 66 k-points) to 33 s (bands at 320 k-points) on 16 vCPUs, summing to 2.1 min.", "BoltzTraP2, band interpolation and Boltzmann transport, 4 runs (16 atoms): from 4 s (9 bands, 27 irreducible k-points) to 5 s (10 bands, 405 irreducible k-points) on 4 vCPUs (AMD EPYC), summing to 17 s.", "Together these used 35 vCPU-minutes."]}}